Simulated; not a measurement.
{"formula": "SrCa6O(PO4)4", "space_group": "R-3m", "property": "orbital make-up of the electronic states", "method": {"name": "r²SCAN, with Löwdin's projections of the states", "program": "our DFT code", "known_error": "In our tests on 61 crystals, our DFT code and VASP agreed within 0.05 eV on a centre and 1 point on a share nine times in ten, but another choice of orbitals often changes a share by 10 to 60% of itself, and typically moves a centre by 0.1 eV, or by 0.3 for an early metal's d and 0.7 for a metal's p."}, "notes": ["Our DFT code projects the states on free atoms' orbitals, made orthogonal by Löwdin's method, and our own script averages over energy, so counts and shares are approximate.", "A shell's centre is the mean energy of the middle 80% of its filled states, over all its element's atoms, and its marks are the means around their 10% and 90% points. Its count includes its share of the bonds, so a formally empty shell has one too.", "What a shell has below the lowest energy that is counted, as in the 2s bands of N, O and F, is left out, so its count can be short.", "Energies are from the valence-band top, and states are counted down to −12 eV. A shell may have gaps between its marks, so its centre is a mean and needn't be a level. Weight in a distant band can pull a mark far out, and the centre too.", "The shares of the highest filled and the lowest empty state are means over any states that are degenerate with them. Those within 0.3 eV can differ, since a flatter band nearby can outweigh that state.", "The empty d shells of Sr and Ca are projected on for the shares, and not for the counts.", "The d shells of Sr and Ca are wide enough to take in part of the neighbours' states, so their weight in the filled states can be too high.", "The remaining notes are on the crystal's structure and ground state.", "The gap in r²SCAN is typically 20 to 30% too narrow, by our tests."], "caution": "Some of these results are doubtful; see the notes after them.", "structure": {"cell": {"a": 7.046, "c": 25.005}, "sites": [["Sr", "3a", 0, 0, 0], ["Ca", "18h", 0.1556, 0.8444, 0.4358], ["P", "6c", 0, 0, 0.1323], ["P", "6c", 0, 0, 0.3177], ["O", "3b", 0, 0, 0.5], ["O", "6c", 0, 0, 0.1942], ["O", "6c", 0, 0, 0.3798], ["O", "18h", 0.1191, 0.8809, 0.1133], ["O", "18h", 0.1186, 0.8814, 0.7039]], "relaxed_in": "r²SCAN", "starting_structure": "a guess, made by putting other elements into another crystal's structure, and relaxing or resizing it with learned potentials"}, "values": {"filled_shells": {"P 3p": {"electrons_per_atom": 1.0, "centre_eV": -5.68, "lower_mark_eV": -6.3, "upper_mark_eV": -4.0}, "O 2p": {"electrons_per_atom": 5.2, "centre_eV": -3.24, "lower_mark_eV": -6.4, "upper_mark_eV": -0.9}}, "shares_within_0.3_eV_of_the_valence_band_top_percent": {"O 2p": 89, "Ca 3d": 7, "the rest": 4}, "shares_within_0.3_eV_of_the_conduction_band_bottom_percent": {"Ca 3d": 25, "Sr 4d": 6, "O 2p": 2, "the rest": 67}, "shares_of_the_highest_filled_state_percent": {"O 2p": 90, "Ca 3d": 7, "the rest": 3}, "shares_of_the_lowest_empty_state_percent": {"Ca 3d": 20, "Sr 4d": 5, "O 2p": 1, "the rest": 75}}, "ground_state": {"method": "r²SCAN", "program": "our DFT code", "energy_above_hull_meV_per_atom": 0, "magnetic_order": "none"}, "notes_on_the_results": {"notes": ["The rest of the states lies in shells that aren't named, such as most elements' outer s, or in no orbital, as between the atoms. At the conduction-band bottom it is so large that the named shells are a poor description. Most metals' empty p shells aren't projected on, so their neighbours' counts and shares take in part of that weight."]}, "run_times": {"this_property": ["Our DFT code, r²SCAN single point with density of states, 2 runs (28 atoms, 5×5×5 k-mesh, 10×10×10 k-mesh for the density of states): 39 to 43 s each on 16 vCPUs (AMD EPYC).", "Of these, the runs added for the analysis of the shells (methods run: r²SCAN) used 11 vCPU-minutes.", "Of these, the runs added for the analysis of the band edges (methods run: r²SCAN) used 10 vCPU-minutes.", "A calculation may also rest on runs that weren't added for it."]}}